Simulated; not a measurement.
{"formula": "Li2ZnSnO4", "space_group": "Pc", "property": "band gap", "method": {"name": "HSE06, without phonons or spin–orbit coupling, but for the values that name the coupling", "program": "dft", "known_error": "In our tests on 31 oxides and halides of Zn, Cd, Ga, In, Ge, Sn or Sb, HSE06's gap was nearly always narrower than the measured one, by 0.55 eV on average."}, "notes": ["The change that spin–orbit coupling makes to the gap is from HSE06 made self-consistent with it."], "values": {"band_gap_eV": 3.69, "gap_type": "direct", "valence_top_at": "Γ", "conduction_bottom_at": "Γ", "least_direct_gap_eV": 3.69, "band_gap_with_spin_orbit_eV": 3.69, "least_direct_gap_with_spin_orbit_eV": 3.69}, "structure": {"cell": {"a": 5.135, "b": 5.642, "c": 8.283, "beta": 128.31}, "sites": [["Li", "2a", 0, 0.1781, 0], ["Li", "2a", 0.2516, 0.3384, 0.7506], ["Zn", "2a", 0.7503, 0.3425, 0.2493], ["Sn", "2a", 0.4991, 0.1589, 0.5007], ["O", "2a", 0.1115, 0.1675, 0.4977], ["O", "2a", 0.3714, 0.3289, 0.2545], ["O", "2a", 0.6194, 0.1702, 0.0016], ["O", "2a", 0.865, 0.3293, 0.7465]], "relaxed_in": "r²SCAN", "starting_structure": "a guess, made by putting other elements into a known structure and scaling its cell"}, "ground_state": {"method": "r²SCAN", "program": "dft", "energy_above_hull_meV_per_atom": 69, "band_gap_eV": 2.55, "band_gap_with_spin_orbit_eV": 2.55, "magnetic_order": "none"}, "run_times": {"this_property": ["HSE06 single point with band energies (16 atoms, 54 k-points, bands at 6 k-points): 35 s on 16 vCPUs (Intel Xeon).", "HSE06 single point (16 atoms, 24 k-points): 10 s on 16 vCPUs (Intel Xeon).", "HSE06+SOC single point (16 atoms, 24 k-points): 1.9 min on 16 vCPUs (Intel Xeon).", "Together these used 42 vCPU-minutes."]}}